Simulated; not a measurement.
{"material": "P6₃/mmc Os(10-10) on I4/mmm Bi₂O₂Se(112)", "family": "metals on semiconductors and insulators", "design": {"substrate": "Bi2O2Se", "film": "Os", "fit": 1}, "method": "One abrupt interface between two stoichiometric slabs in vacuum, at 0 K, with the film strained to the substrate. Indices are on the axes of each space group's standard setting. Each crystal was relaxed beforehand in r²SCAN+rVV10 in VASP. The learned potential PET-MAD ranked its faces and endings, and with D3 chose the arrangement, and but for magnetic metals and some other magnets set the film's thinning and inner displacements and each slab's far face, which DFT holds as they are. r²SCAN+rVV10 in our DFT code (PAW, 480 eV, dipole correction) relaxed up to 6 Å on each side of the interface, and the same atoms of each slab alone, for up to three pairs of endings. The values are those of the pair with the highest work of separation less the cost of its two cuts, which is the potential's less what the bare slabs gain in DFT. Band edges are those of the unstrained bulk crystals in HSE06, plus any spin–orbit shift, lined up by the atoms' potentials in each slab's middle, and followed to the interface along any field there. The spin–orbit shifts of Bi₂O₂Se are HSE06's own, on that build. They're how far the whole zone's edges move, against the mean potential, when the coupling is turned on.", "check_against_measurements": {"summary": "The barriers were compared with published measurements on 249 pairs, whatever face was measured and with a pair's two barriers related by its measured gap, and were 0.45 eV off for electrons and 0.53 for holes (root mean square), with the largest misses on wide gaps. Their differences between two substrates under one metal beat predicting none, though for electrons only narrowly without the gaps of over 5 eV, but those between two metals on one substrate didn't: they were 0.44 eV off against 0.38, though 70% of those measured at 0.2 eV or more had the right sign. The works were compared with those of 62 pairs, mostly from liquid drops on ceramics or glass and then raised by 28% (the median by which the solid metals' calculated surface energies exceed their liquids' measured surface tensions), and were 0.76 J/m² too high on average, most of all on nitrides, SiC and diamond, and their differences were worse than predicting none (1.04 against 0.54 J/m²). The dipole is unchecked. Where two metals' barriers were calculated to differ by 0.65 eV or more, the measured difference was typically a third of that, so a ranking of metals is the calculation's, and may not hold in real contacts. The 25 electron barriers that were calculated at 0.6 eV or less, with 1.5 eV or more for holes, were 0.5 eV too low on average. About a fifth of the library was added after this comparison: most of its magnets, ordered alloys and semimetals, every crystal of over 24 atoms, and those with Pr, Nd or a noble gas. Eleven electron barriers with those metals, seven of them Cr's, were then 0.77 eV off, or 0.43 without Cr on BN, which was 2.2 eV too low. Three more were stopped unfinished.", "properties": {"electron barrier": {"bar": "missed, with an error in a change of substrate of 0.63 eV, against a bar of 0.40 and 1.31 for predicting no change", "least_change_taken_as_resolved": "0.65 eV"}, "hole barrier": {"bar": "missed, with an error in a change of substrate of 0.80 eV, against a bar of 0.40 and 1.71 for predicting no change", "least_change_taken_as_resolved": "0.8 eV"}}, "failed": {"a barrier's change between two metals on one substrate": "an error of 0.44 eV, against a bar of 0.40 and 0.38 for predicting no change", "work of separation": "an error in a change of 1.04 J/m², against a bar of 0.45 and 0.54 for predicting no change"}}, "known_limit": "Against measurements of liquid metals on crystals with a gap, this method's works of separation did worse than predicting no change. They are those of ideal, clean faces, and can be many times the measured ones, above all on diamond, SiC and nitrides. Our DFT code often warns that a k-mesh, which is shifted off Γ, lacks the crystal's symmetry. For 107 bulk crystals with that warning, the HSE06 gaps were within 0.1 eV of VASP's. Its effect on the slabs is untested.", "warnings": ["Nothing tests how far the two crystals would react in time, or whether this interface could be grown. Other faces, endings or oxygen contents can give very different values."], "caution": "Some of these results are doubtful; see the notes after them.", "substrate": {"formula": "Bi2O2Se", "space_group": "I4/mmm", "lattice_lengths_A": [3.884, 3.884, 12.224], "face": "(112)", "cells_in_the_ending": 1, "outer_planes_before_relaxing": "Bi, O₂Se at 0.7 Å, Bi at 1.5 Å, Bi at 2.5 Å", "on_the_relaxed_bare_face": "each element's outermost atom lies at a depth of 0.0 Å for Bi, 0.4 Å for O and 0.4 Å for Se", "hse06_gap_eV": 0.86, "r2scan_rvv10_gap_without_spin_orbit_coupling_eV": 0.85, "spin_orbit_coupling_included": true, "bare_ionisation_energy_eV": 5.27, "bare_electron_affinity_eV": 4.41}, "film": {"formula": "Os", "space_group": "P6_3/mmc", "lattice_lengths_A": [2.728, 2.728, 4.315], "face": "(10-10)", "cells_in_the_ending": 1, "outer_planes_before_relaxing": "Os, Os at 0.8 Å, Os at 2.4 Å", "note": "The lattice lengths are the unstrained crystal's, and the bare levels the strained film's.", "bare_work_function_eV": 5.14}, "fit": "6 cells of Os(10-10) on 2 of Bi₂O₂Se(112), with [1-210] along [1-10], in 73.6 Å² and 150 atoms; the film is strained by +3.5% and +0.7% in the plane and −1.0% along its normal", "values": {"electron_barrier_eV": null, "hole_barrier_eV": null, "work_of_separation_J_per_m2": 2.19, "shortest_distance_across_A": 2.12, "interface_dipole_eV": null}, "standard_errors": {"electron_barrier_eV": null, "hole_barrier_eV": null, "interface_dipole_eV": null}, "definitions": {"electron_barrier_eV": "The substrate's conduction edge less the Fermi level.", "hole_barrier_eV": "The Fermi level less the substrate's valence edge.", "work_of_separation_J_per_m2": "The energy to part the interface into two relaxed slabs, with the film still strained.", "shortest_distance_across_A": "The shortest distance between an atom of the substrate and one of the film.", "interface_dipole_eV": "How far joining raises the film's levels against the substrate's, from where a common vacuum level puts them.", "standard_errors": "Rough allowances for tied endings, a field in a slab, charge in r²SCAN's bands or a semimetal's gap on the k-mesh. They aren't statistical, and leave out the method's own error."}, "search": ["the learned potential PET-MAD, with D3's dispersion, relaxed 32 placings, and has a work of separation of 1.89 J/m² for this one", "Bi₂O₂Se ends, before relaxing and in one cell of its face, in Bi, O₂Se at 0.7 Å, Bi at 1.5 Å, Bi at 2.5 Å", "Os ends, before relaxing and in one cell of its face, in Os, Os at 0.8 Å, Os at 2.4 Å"], "other_endings": [], "bonding": "shortest distance across 2.12 Å (Os–O, the film's atom first); contacts within 1.17 times their covalent radii and 0.7 Å of both atoms' shortest: Os–O 5.4 per nm² at 2.12–2.24 Å, Os–Se 8.1 per nm² at 2.45–2.55 Å, Os–Bi 8.1 per nm² at 2.70–2.86 Å", "structure": {"cell_A": [[5.494, 0.0, 0.0], [0.0, 13.402, 0.0], [0.0, 0.0, 46.08]], "symbols": "Bi O O Se Bi Bi O O Se Bi Bi O O Se Bi Bi O O Se Bi Bi O O Se Bi Bi O O Se Bi Bi O O Se Bi Bi O O Se Bi Bi O O Se Bi Bi O O Se Bi Bi O O Se Bi Bi O O Se Bi Bi O O Se Bi Bi O O Se Bi Bi O O Se Bi Bi O O Se Bi Bi O O Se Bi Bi O O Se Bi Os Os Os Os Os Os Os Os Os Os Os Os Os Os Os Os Os Os Os Os Os Os Os Os Os Os Os Os Os Os Os Os Os Os Os Os Os Os Os Os Os Os Os Os Os Os Os Os Os Os Os Os Os Os Os Os Os Os Os Os", "substrate_atoms": 90, "positions_from_the_learned_potential_A": [[2.74, 0.8, 6.77], [4.05, 5.79, 7.11], [1.43, 5.79, 7.11], [5.49, 2.23, 7.13], [2.74, 4.15, 7.74], [5.49, 6.31, 8.7], [1.4, 4.52, 9.51], [4.09, 4.52, 9.51], [2.75, 1.18, 9.5], [0.0, 2.85, 10.2], [2.75, 5.12, 11.29], [4.12, 3.41, 12.03], [1.37, 3.41, 12.03], [5.49, 0.05, 12.03], [2.75, 1.69, 12.77], [5.49, 3.99, 13.8], [1.37, 2.28, 14.53], [4.12, 2.28, 14.53], [2.75, 5.63, 14.53], [5.49, 0.57, 15.27], [2.75, 2.87, 16.3], [4.12, 1.15, 17.04], [1.37, 1.15, 17.04], [5.49, 4.5, 17.04], [2.75, 6.14, 17.78], [5.49, 1.74, 18.81], [1.37, 0.03, 19.55], [4.12, 0.03, 19.55], [2.75, 3.38, 19.55], [5.49, 5.01, 20.28], [2.75, 0.61, 21.32], [4.12, 5.6, 22.05], [1.37, 5.6, 22.05], [5.49, 2.25, 22.05], [2.81, 3.93, 22.89], [0.07, 6.43, 23.69], [1.42, 4.61, 24.72], [4.14, 4.51, 24.71], [2.68, 1.19, 24.28], [0.13, 3.05, 25.55], [2.88, 5.17, 26.45], [4.37, 3.74, 27.29], [1.61, 3.51, 27.21], [0.26, 0.12, 27.78], [3.03, 1.58, 27.54], [2.74, 7.5, 6.77], [4.05, 12.49, 7.11], [1.43, 12.5, 7.11], [5.49, 8.93, 7.13], [2.74, 10.85, 7.74], [5.49, 13.01, 8.7], [1.4, 11.22, 9.51], [4.09, 11.22, 9.51], [2.75, 7.88, 9.5], [0.0, 9.56, 10.2], [2.75, 11.82, 11.29], [4.12, 10.11, 12.03], [1.37, 10.11, 12.03], [5.49, 6.76, 12.03], [2.75, 8.39, 12.77], [5.49, 10.69, 13.8], [1.37, 8.98, 14.53], [4.12, 8.98, 14.53], [2.75, 12.33, 14.53], [5.49, 7.27, 15.27], [2.75, 9.57, 16.3], [4.12, 7.85, 17.04], [1.37, 7.85, 17.04], [5.49, 11.2, 17.04], [2.75, 12.84, 17.78], [5.49, 8.44, 18.81], [1.37, 6.73, 19.55], [4.12, 6.73, 19.55], [2.75, 10.08, 19.55], [5.49, 11.72, 20.28], [2.75, 7.32, 21.32], [4.12, 12.3, 22.05], [1.37, 12.3, 22.05], [5.49, 8.95, 22.05], [2.82, 10.53, 22.85], [0.07, 13.12, 23.62], [1.42, 11.3, 24.64], [4.17, 11.14, 24.63], [2.67, 7.75, 24.39], [0.14, 9.98, 25.87], [2.88, 12.16, 26.13], [4.34, 11.02, 27.36], [1.58, 10.9, 27.39], [0.21, 6.27, 27.82], [2.95, 8.79, 27.47], [2.98, 0.84, 39.31], [1.61, 3.07, 38.68], [1.6, 0.84, 37.12], [0.23, 3.07, 36.36], [2.98, 0.83, 34.76], [1.61, 3.07, 34.0], [1.6, 0.83, 32.41], [0.23, 3.06, 31.63], [2.98, 0.81, 30.16], [1.59, 3.13, 29.37], [2.98, 9.77, 39.31], [1.61, 12.0, 38.68], [1.6, 9.77, 37.12], [0.23, 12.0, 36.36], [2.98, 9.77, 34.76], [1.6, 12.01, 33.99], [1.6, 9.79, 32.42], [0.23, 12.01, 31.6], [2.98, 9.77, 30.15], [1.58, 11.93, 29.26], [2.98, 5.3, 39.31], [1.61, 7.54, 38.68], [1.6, 5.3, 37.12], [0.23, 7.54, 36.36], [2.98, 5.3, 34.76], [1.61, 7.53, 34.01], [1.61, 5.29, 32.41], [0.23, 7.54, 31.7], [2.97, 5.3, 30.13], [1.57, 7.56, 29.42], [0.23, 0.84, 39.31], [4.35, 3.07, 38.68], [4.35, 0.84, 37.12], [2.98, 3.07, 36.36], [0.23, 0.83, 34.76], [4.35, 3.07, 34.0], [4.35, 0.83, 32.41], [2.98, 3.05, 31.61], [0.24, 0.84, 30.1], [4.38, 3.14, 29.36], [0.23, 9.77, 39.31], [4.35, 12.0, 38.68], [4.35, 9.77, 37.12], [2.98, 12.0, 36.36], [0.23, 9.77, 34.76], [4.35, 12.01, 33.99], [4.36, 9.79, 32.42], [2.98, 12.0, 31.6], [0.23, 9.76, 30.15], [4.37, 11.96, 29.25], [0.23, 5.3, 39.31], [4.35, 7.54, 38.68], [4.35, 5.3, 37.12], [2.98, 7.54, 36.36], [0.23, 5.3, 34.76], [4.35, 7.53, 34.01], [4.34, 5.29, 32.41], [2.98, 7.53, 31.66], [0.23, 5.31, 30.11], [4.38, 7.55, 29.43]], "relaxed_positions_A": [[2.74, 0.8, 6.77], [4.05, 5.79, 7.11], [1.43, 5.79, 7.11], [5.49, 2.23, 7.13], [2.74, 4.15, 7.74], [5.49, 6.31, 8.7], [1.4, 4.52, 9.51], [4.09, 4.52, 9.51], [2.75, 1.18, 9.5], [0.0, 2.85, 10.2], [2.75, 5.12, 11.29], [4.12, 3.41, 12.03], [1.37, 3.41, 12.03], [5.49, 0.05, 12.03], [2.75, 1.69, 12.77], [5.49, 3.99, 13.8], [1.37, 2.28, 14.53], [4.12, 2.28, 14.53], [2.75, 5.63, 14.53], [5.49, 0.57, 15.27], [2.75, 2.87, 16.3], [4.12, 1.15, 17.04], [1.37, 1.15, 17.04], [5.49, 4.5, 17.04], [2.75, 6.14, 17.78], [5.49, 1.74, 18.81], [1.37, 0.03, 19.55], [4.12, 0.03, 19.55], [2.75, 3.38, 19.55], [5.49, 5.01, 20.28], [2.75, 0.61, 21.32], [4.12, 5.6, 22.05], [1.37, 5.6, 22.05], [5.49, 2.25, 22.05], [2.79, 3.95, 22.94], [0.06, 6.43, 23.7], [1.41, 4.61, 24.71], [4.14, 4.54, 24.7], [2.71, 1.17, 24.29], [0.11, 3.07, 25.55], [2.87, 5.18, 26.5], [4.34, 3.73, 27.24], [1.57, 3.55, 27.19], [0.23, 0.11, 27.79], [3.01, 1.62, 27.59], [2.74, 7.5, 6.77], [4.05, 12.49, 7.11], [1.43, 12.5, 7.11], [5.49, 8.93, 7.13], [2.74, 10.85, 7.74], [5.49, 13.01, 8.7], [1.4, 11.22, 9.51], [4.09, 11.22, 9.51], [2.75, 7.88, 9.5], [0.0, 9.56, 10.2], [2.75, 11.82, 11.29], [4.12, 10.11, 12.03], [1.37, 10.11, 12.03], [5.49, 6.76, 12.03], [2.75, 8.39, 12.77], [5.49, 10.69, 13.8], [1.37, 8.98, 14.53], [4.12, 8.98, 14.53], [2.75, 12.33, 14.53], [5.49, 7.27, 15.27], [2.75, 9.57, 16.3], [4.12, 7.85, 17.04], [1.37, 7.85, 17.04], [5.49, 11.2, 17.04], [2.75, 12.84, 17.78], [5.49, 8.44, 18.81], [1.37, 6.73, 19.55], [4.12, 6.73, 19.55], [2.75, 10.08, 19.55], [5.49, 11.72, 20.28], [2.75, 7.32, 21.32], [4.12, 12.3, 22.05], [1.37, 12.3, 22.05], [5.49, 8.95, 22.05], [2.82, 10.53, 22.93], [0.06, 13.12, 23.62], [1.44, 11.28, 24.67], [4.2, 11.16, 24.65], [2.71, 7.76, 24.37], [0.15, 9.98, 25.89], [2.89, 12.17, 26.18], [4.32, 10.97, 27.39], [1.55, 10.91, 27.4], [0.2, 6.34, 27.79], [2.95, 8.82, 27.47], [2.95, 0.84, 39.32], [1.58, 3.07, 38.69], [1.58, 0.84, 37.14], [0.2, 3.07, 36.37], [2.95, 0.84, 34.77], [1.57, 3.07, 34.02], [1.57, 0.84, 32.42], [0.2, 3.08, 31.62], [2.95, 0.77, 30.18], [1.57, 3.15, 29.39], [2.95, 9.78, 39.32], [1.58, 12.01, 38.69], [1.58, 9.77, 37.14], [0.2, 12.01, 36.37], [2.95, 9.77, 34.77], [1.57, 12.01, 34.0], [1.56, 9.8, 32.42], [0.2, 12.0, 31.63], [2.95, 9.79, 30.16], [1.55, 11.93, 29.28], [2.95, 5.31, 39.32], [1.58, 7.54, 38.69], [1.58, 5.31, 37.14], [0.2, 7.54, 36.37], [2.95, 5.31, 34.77], [1.57, 7.54, 34.02], [1.58, 5.3, 32.42], [0.2, 7.53, 31.72], [2.94, 5.31, 30.15], [1.56, 7.57, 29.43], [0.2, 0.84, 39.32], [4.32, 3.07, 38.69], [4.32, 0.84, 37.14], [2.95, 3.07, 36.37], [0.2, 0.84, 34.77], [4.33, 3.07, 34.02], [4.32, 0.84, 32.41], [2.95, 3.06, 31.63], [0.21, 0.83, 30.13], [4.33, 3.16, 29.39], [0.2, 9.78, 39.32], [4.32, 12.01, 38.69], [4.32, 9.77, 37.14], [2.95, 12.01, 36.37], [0.2, 9.77, 34.77], [4.32, 12.01, 34.0], [4.33, 9.8, 32.43], [2.95, 11.99, 31.61], [0.19, 9.76, 30.17], [4.34, 11.95, 29.27], [0.2, 5.31, 39.32], [4.32, 7.54, 38.69], [4.32, 5.31, 37.14], [2.95, 7.54, 36.37], [0.2, 5.31, 34.77], [4.32, 7.54, 34.02], [4.32, 5.3, 32.42], [2.94, 7.52, 31.68], [0.21, 5.32, 30.11], [4.32, 7.55, 29.43]], "largest_force_eV_per_A": 0.071}, "notes_on_the_results": {"warnings": ["The Fermi level has reached r²SCAN's own conduction band, whose carriers hold it back, so the barriers are less sure. The edges are read just behind the relaxed atoms.", "The comparison with measurements had no search of the whole zone, and took every spin–orbit shift from r²SCAN, so it doesn't test how the edges of Bi₂O₂Se are found here."], "why_null": "Values of electron_barrier_eV, hole_barrier_eV and interface_dipole_eV that aren't known to be sound are left out."}, "run_times": ["structure search with the learned potential PET-MAD and D3 (150 atoms): 408 s on 16 vCPUs (AMD EPYC).", "r²SCAN+rVV10 potentials and edges of a bulk crystal in our DFT code (5 atoms): 5 s on 16 vCPUs (AMD EPYC).", "HSE06 band edges of a bulk crystal in our DFT code (5 atoms): 6 s on 16 vCPUs (AMD EPYC).", "r²SCAN+rVV10 relaxation of a slab in our DFT code, 3 runs (60 to 150 atoms): 67 to 1,158 s each on 16 vCPUs (AMD EPYC, Intel Xeon).", "r²SCAN+rVV10 single point of a slab in our DFT code (150 atoms): 342 s on 60 vCPUs (AMD EPYC).", "r²SCAN+rVV10 single point of a slab in our DFT code, 2 runs (60 to 90 atoms): 167 to 236 s each on 16 vCPUs (Intel Xeon).", "HSE06 band edges of Bi₂O₂Se, at listed points and over the zone, in our DFT code (5 atoms): 14 s on 16 vCPUs (AMD EPYC).", "HSE06 band edges of Bi₂O₂Se over the zone, without and with spin–orbit coupling, each started from r²SCAN, in our DFT code (5 atoms): 34 s on 16 vCPUs (Intel Xeon)."]}